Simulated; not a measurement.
{"series": "Ordered monolayers: R = butyl; bare Cu(111); 4.55 molecules per nm²", "what_changes": "the head", "about": "These values are gathered from the members' own records, and the series may have further members that aren't given here. A pair of members is compared in the methods that have both. The methods disagree on it if two put it in opposite orders, each by more than any stated margin, and it's otherwise too close to tell if one is within that margin. Signs are counted likewise. A percentage is null where the mean size is within the margin. Agreement between methods doesn't show that they're right.", "quantities": [{"quantity": "the energy of the equation, per molecule, in eV", "methods_and_checks": ["Plane-wave PAW DFT in VASP 6.6.1, at 0 K with no vibrations. rev-vdW-DF2 relaxed the structures, and r²SCAN+rVV10, optB88-vdW and BEEF-vdW are single points on those. These calculations missed our marks against measured monolayers, as their changes of work function are off by 69 to 87%, mostly too negative, and their energies are unchecked. A second, harder search of 55 random layers found a packing over 0.1 eV lower for 3 of them, by up to 0.3 eV (16%). It moved their changes of work function, which depend strongly on the packing, by about 0.14 eV (12%) on average, and by up to 1.6 eV."], "members": [{"member": "R–COOH → RCOO* + ½ H₂", "rev-vdW-DF2": -0.89, "r²SCAN+rVV10": -1.1, "optB88-vdW": -1.13, "BEEF-vdW": -0.65}, {"member": "R–C≡CH → RCC* + ½ H₂", "rev-vdW-DF2": -0.92, "r²SCAN+rVV10": -1.16, "optB88-vdW": -1.02, "BEEF-vdW": -0.5}, {"member": "R–NH₂ → RNH₂*", "rev-vdW-DF2": -0.84, "r²SCAN+rVV10": -0.96, "optB88-vdW": -0.97, "BEEF-vdW": -0.54}, {"member": "R–OH → RO* + ½ H₂", "rev-vdW-DF2": -0.48, "r²SCAN+rVV10": -0.68, "optB88-vdW": -0.67, "BEEF-vdW": -0.15}, {"member": "R–PO(OH)₂ → RPO₃* + H₂", "rev-vdW-DF2": -0.87, "r²SCAN+rVV10": -1.19, "optB88-vdW": -1.2, "BEEF-vdW": -0.45}, {"member": "R–PO(OH)₂ → RPO₃H* + ½ H₂", "rev-vdW-DF2": -1.63, "r²SCAN+rVV10": -1.9, "optB88-vdW": -1.88, "BEEF-vdW": -1.16}, {"member": "R–SH → RS* + ½ H₂", "rev-vdW-DF2": -1.37, "r²SCAN+rVV10": -1.59, "optB88-vdW": -1.49, "BEEF-vdW": -0.93}, {"member": "R–SO₃H → RSO₃* + ½ H₂", "rev-vdW-DF2": -1.23, "r²SCAN+rVV10": -1.51, "optB88-vdW": -1.52, "BEEF-vdW": -0.86}], "agreement": {"margin": 0.1, "all methods": {"on_each_member's_sign": {"agree": 8, "disagree": 0}, "on_each_pair's_order": {"agree": 21, "disagree": 0, "too_close_to_tell": 7}}, "r²SCAN+rVV10 against rev-vdW-DF2": {"on_each_member's_sign": {"agree": 8, "disagree": 0}, "on_each_pair's_order": {"agree": 21, "disagree": 0, "too_close_to_tell": 7}, "mean_difference": -0.232, "mean_absolute_difference_as_percent_of_the_mean_size": 22.6, "mean_absolute_difference_in_changes_between_members_as_percent_of_their_mean_size": 16.9}, "optB88-vdW against rev-vdW-DF2": {"on_each_member's_sign": {"agree": 8, "disagree": 0}, "on_each_pair's_order": {"agree": 21, "disagree": 0, "too_close_to_tell": 7}, "mean_difference": -0.206, "mean_absolute_difference_as_percent_of_the_mean_size": 20.0, "mean_absolute_difference_in_changes_between_members_as_percent_of_their_mean_size": 24.3}, "BEEF-vdW against rev-vdW-DF2": {"on_each_member's_sign": {"agree": 8, "disagree": 0}, "on_each_pair's_order": {"agree": 21, "disagree": 0, "too_close_to_tell": 7}, "mean_difference": 0.374, "mean_absolute_difference_as_percent_of_the_mean_size": 36.3, "mean_absolute_difference_in_changes_between_members_as_percent_of_their_mean_size": 22.3}}}, {"quantity": "the change of work function, in eV", "methods_and_checks": ["Plane-wave PAW DFT in VASP 6.6.1, at 0 K with no vibrations. rev-vdW-DF2 relaxed the structures, and r²SCAN+rVV10, optB88-vdW and BEEF-vdW are single points on those. These calculations missed our marks against measured monolayers, as their changes of work function are off by 69 to 87%, mostly too negative, and their energies are unchecked. A second, harder search of 55 random layers found a packing over 0.1 eV lower for 3 of them, by up to 0.3 eV (16%). It moved their changes of work function, which depend strongly on the packing, by about 0.14 eV (12%) on average, and by up to 1.6 eV."], "members": [{"member": "R–COOH → RCOO* + ½ H₂", "rev-vdW-DF2": -1.1, "r²SCAN+rVV10": -1.15, "optB88-vdW": -1.07, "BEEF-vdW": -0.91}, {"member": "R–C≡CH → RCC* + ½ H₂", "rev-vdW-DF2": -2.03, "r²SCAN+rVV10": -2.11, "optB88-vdW": -1.92, "BEEF-vdW": -1.88}, {"member": "R–NH₂ → RNH₂*", "rev-vdW-DF2": -2.8, "r²SCAN+rVV10": -2.9, "optB88-vdW": -2.83, "BEEF-vdW": -2.72}, {"member": "R–OH → RO* + ½ H₂", "rev-vdW-DF2": -1.65, "r²SCAN+rVV10": -1.69, "optB88-vdW": -1.6, "BEEF-vdW": -1.5}, {"member": "R–PO(OH)₂ → RPO₃* + H₂", "rev-vdW-DF2": -1.17, "r²SCAN+rVV10": -1.17, "optB88-vdW": -1.14, "BEEF-vdW": -0.94}, {"member": "R–PO(OH)₂ → RPO₃H* + ½ H₂", "rev-vdW-DF2": -1.16, "r²SCAN+rVV10": -1.21, "optB88-vdW": -1.12, "BEEF-vdW": -0.99}, {"member": "R–SH → RS* + ½ H₂", "rev-vdW-DF2": -1.19, "r²SCAN+rVV10": -1.22, "optB88-vdW": -1.1, "BEEF-vdW": -1.02}, {"member": "R–SO₃H → RSO₃* + ½ H₂", "rev-vdW-DF2": -0.17, "r²SCAN+rVV10": -0.18, "optB88-vdW": -0.09, "BEEF-vdW": 0.02}], "agreement": {"margin": 0.3, "all methods": {"on_each_member's_sign": {"agree": 7, "disagree": 0, "too_close_to_tell": 1}, "on_each_pair's_order": {"agree": 22, "disagree": 0, "too_close_to_tell": 6}}, "r²SCAN+rVV10 against rev-vdW-DF2": {"on_each_member's_sign": {"agree": 7, "disagree": 0, "too_close_to_tell": 1}, "on_each_pair's_order": {"agree": 22, "disagree": 0, "too_close_to_tell": 6}, "mean_difference": -0.045, "mean_absolute_difference_as_percent_of_the_mean_size": 3.2, "mean_absolute_difference_in_changes_between_members_as_percent_of_their_mean_size": 4.6}, "optB88-vdW against rev-vdW-DF2": {"on_each_member's_sign": {"agree": 7, "disagree": 0, "too_close_to_tell": 1}, "on_each_pair's_order": {"agree": 22, "disagree": 0, "too_close_to_tell": 6}, "mean_difference": 0.05, "mean_absolute_difference_as_percent_of_the_mean_size": 4.1, "mean_absolute_difference_in_changes_between_members_as_percent_of_their_mean_size": 5.9}, "BEEF-vdW against rev-vdW-DF2": {"on_each_member's_sign": {"agree": 7, "disagree": 0, "too_close_to_tell": 1}, "on_each_pair's_order": {"agree": 22, "disagree": 0, "too_close_to_tell": 6}, "mean_difference": 0.166, "mean_absolute_difference_as_percent_of_the_mean_size": 11.8, "mean_absolute_difference_in_changes_between_members_as_percent_of_their_mean_size": 5.6}}}]}